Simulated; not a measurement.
{"series": "Solutes and the host's own atoms diffusing along the coherent interface of Al(111) with Ti-terminated TiN(111)", "what_changes": "the moving element", "about": "These values are gathered from the members' own records, and the series may have further members that aren't given here. A pair of members is compared in the methods that have both. The methods disagree on it if two put it in opposite orders, each by more than any stated margin, and it's otherwise too close to tell if one is within that margin. Signs are counted likewise. A percentage is null where the mean size is within the margin. Agreement between methods doesn't show that they're right.", "quantities": [{"quantity": "activation energy in the easiest direction, in eV", "methods_and_checks": ["r²SCAN forms and saddles in the DFT code, from a learned potential's search, with the other methods as single points on those structures, scaled to their own lattices. They're at 0 K, with one defect in a small periodic cell. Each activation energy counts from the lowest state in its own cell, so an interface that binds the mover can have a higher one than the crystal and still carry more. H, B, C, N and O were made to travel only as interstitials. Guests weren't tried inside the liner or cap. This sort missed its lab check, of activation energies along wires' interfaces. Differences between liners or caps were off by 0.39 eV, or 128% of their measured size. Real liners and caps are often amorphous, and ours are crystals."], "members": [{"member": "Al's own atoms", "note": "For the Al interstitial, at the interface: in this narrow cell it can travel through its periodic image, by a closed row of displaced atoms or by leaving a part of itself behind, which is no lone defect's route. Such forms, and the hops whose proposed paths do so, were set aside. ", "r²SCAN": 1.52, "PBEsol": 1.39, "RPBE": 1.24}, {"member": "Si", "r²SCAN": 1.69, "PBEsol": 1.57, "RPBE": 1.4}, {"member": "Ti", "r²SCAN": 2.21, "PBEsol": 2.13, "RPBE": 1.91}, {"member": "Cu", "r²SCAN": 1.31, "PBEsol": 1.28, "RPBE": 1.09}], "agreement": {"margin": 0.05, "all methods": {"on_each_member's_sign": {"agree": 4, "disagree": 0}, "on_each_pair's_order": {"agree": 6, "disagree": 0}}, "PBEsol against r²SCAN": {"on_each_member's_sign": {"agree": 4, "disagree": 0}, "on_each_pair's_order": {"agree": 6, "disagree": 0}, "mean_difference": -0.09, "mean_absolute_difference_as_percent_of_the_mean_size": 5.3, "mean_absolute_difference_in_changes_between_members_as_percent_of_their_mean_size": 11.8}, "RPBE against r²SCAN": {"on_each_member's_sign": {"agree": 4, "disagree": 0}, "on_each_pair's_order": {"agree": 6, "disagree": 0}, "mean_difference": -0.273, "mean_absolute_difference_as_percent_of_the_mean_size": 16.2, "mean_absolute_difference_in_changes_between_members_as_percent_of_their_mean_size": 8.7}}}, {"quantity": "activation energy in the easiest direction less the perfect crystal's, in eV", "methods_and_checks": ["r²SCAN forms and saddles in the DFT code, from a learned potential's search, with the other methods as single points on those structures, scaled to their own lattices. They're at 0 K, with one defect in a small periodic cell. Each activation energy counts from the lowest state in its own cell, so an interface that binds the mover can have a higher one than the crystal and still carry more. H, B, C, N and O were made to travel only as interstitials. Guests weren't tried inside the liner or cap. This sort missed its lab check, of activation energies along wires' interfaces. Differences between liners or caps were off by 0.39 eV, or 128% of their measured size. Real liners and caps are often amorphous, and ours are crystals."], "members": [{"member": "Al's own atoms", "note": "For the Al interstitial, at the interface: in this narrow cell it can travel through its periodic image, by a closed row of displaced atoms or by leaving a part of itself behind, which is no lone defect's route. Such forms, and the hops whose proposed paths do so, were set aside. ", "r²SCAN": 0.0, "PBEsol": 0.0, "RPBE": 0.0}, {"member": "Si", "r²SCAN": 0.35, "PBEsol": 0.29, "RPBE": 0.29}, {"member": "Ti", "r²SCAN": -0.12, "PBEsol": -0.14, "RPBE": -0.15}, {"member": "Cu", "r²SCAN": -0.08, "PBEsol": -0.05, "RPBE": -0.05}], "agreement": {"margin": 0.05, "all methods": {"on_each_member's_sign": {"agree": 2, "disagree": 0, "too_close_to_tell": 2}, "on_each_pair's_order": {"agree": 4, "disagree": 0, "too_close_to_tell": 2}}, "PBEsol against r²SCAN": {"on_each_member's_sign": {"agree": 2, "disagree": 0, "too_close_to_tell": 2}, "on_each_pair's_order": {"agree": 4, "disagree": 0, "too_close_to_tell": 2}, "mean_difference": -0.0125, "mean_absolute_difference_as_percent_of_the_mean_size": 20.0, "mean_absolute_difference_in_changes_between_members_as_percent_of_their_mean_size": 19.5}, "RPBE against r²SCAN": {"on_each_member's_sign": {"agree": 2, "disagree": 0, "too_close_to_tell": 2}, "on_each_pair's_order": {"agree": 4, "disagree": 0, "too_close_to_tell": 2}, "mean_difference": -0.015, "mean_absolute_difference_as_percent_of_the_mean_size": 21.8, "mean_absolute_difference_in_changes_between_members_as_percent_of_their_mean_size": 20.1}}}, {"quantity": "segregation energy of the lowest state, in eV (negative where it's bound)", "methods_and_checks": [{"for": ["Si", "Cu"], "about": "r²SCAN forms and saddles in the DFT code, from a learned potential's search, with the other methods as single points on those structures, scaled to their own lattices. They're at 0 K, with one defect in a small periodic cell. Each activation energy counts from the lowest state in its own cell, so an interface that binds the mover can have a higher one than the crystal and still carry more. H, B, C, N and O were made to travel only as interstitials. Guests weren't tried inside the liner or cap. This sort missed its lab check, of activation energies along wires' interfaces. Differences between liners or caps were off by 0.39 eV, or 128% of their measured size. Real liners and caps are often amorphous, and ours are crystals."}, {"for": ["Ti"], "about": "r²SCAN forms and saddles in the DFT code, from a learned potential's search, with the other methods as single points on those structures, scaled to their own lattices. They're at 0 K, with one defect in a small periodic cell. Each activation energy counts from the lowest state in its own cell, so an interface that binds the mover can have a higher one than the crystal and still carry more. H, B, C, N and O were made to travel only as interstitials. Guests weren't tried inside the liner or cap. This sort missed its lab check, of activation energies along wires' interfaces. Differences between liners or caps were off by 0.39 eV, or 128% of their measured size. Real liners and caps are often amorphous, and ours are crystals. The perfect crystal's energy, from which a segregation energy counts, is corrected to a cell of 256 sites, by r²SCAN's change there, in every method. Ti in Al still feels its images in these cells. "}], "members": [{"member": "Si", "r²SCAN": -0.4, "PBEsol": -0.34, "RPBE": -0.31}, {"member": "Ti", "r²SCAN": 0.18, "PBEsol": 0.18, "RPBE": 0.19}, {"member": "Cu", "r²SCAN": 0.04, "PBEsol": 0.02, "RPBE": 0.01}], "agreement": {"margin": 0.05, "all methods": {"on_each_member's_sign": {"agree": 2, "disagree": 0, "too_close_to_tell": 1}, "on_each_pair's_order": {"agree": 3, "disagree": 0}}, "PBEsol against r²SCAN": {"on_each_member's_sign": {"agree": 2, "disagree": 0, "too_close_to_tell": 1}, "on_each_pair's_order": {"agree": 3, "disagree": 0}, "mean_difference": 0.0133, "mean_absolute_difference_as_percent_of_the_mean_size": 12.9, "mean_absolute_difference_in_changes_between_members_as_percent_of_their_mean_size": 13.8}, "RPBE against r²SCAN": {"on_each_member's_sign": {"agree": 2, "disagree": 0, "too_close_to_tell": 1}, "on_each_pair's_order": {"agree": 3, "disagree": 0}, "mean_difference": 0.0233, "mean_absolute_difference_as_percent_of_the_mean_size": 21.0, "mean_absolute_difference_in_changes_between_members_as_percent_of_their_mean_size": 20.7}}}, {"quantity": "activation energy of that mover's dilute flux in the easiest direction less the perfect crystal's, in eV (with the segregation energy counted)", "methods_and_checks": [{"for": ["Si", "Cu"], "about": "r²SCAN forms and saddles in the DFT code, from a learned potential's search, with the other methods as single points on those structures, scaled to their own lattices. They're at 0 K, with one defect in a small periodic cell. Each activation energy counts from the lowest state in its own cell, so an interface that binds the mover can have a higher one than the crystal and still carry more. H, B, C, N and O were made to travel only as interstitials. Guests weren't tried inside the liner or cap. This sort missed its lab check, of activation energies along wires' interfaces. Differences between liners or caps were off by 0.39 eV, or 128% of their measured size. Real liners and caps are often amorphous, and ours are crystals."}, {"for": ["Ti"], "about": "r²SCAN forms and saddles in the DFT code, from a learned potential's search, with the other methods as single points on those structures, scaled to their own lattices. They're at 0 K, with one defect in a small periodic cell. Each activation energy counts from the lowest state in its own cell, so an interface that binds the mover can have a higher one than the crystal and still carry more. H, B, C, N and O were made to travel only as interstitials. Guests weren't tried inside the liner or cap. This sort missed its lab check, of activation energies along wires' interfaces. Differences between liners or caps were off by 0.39 eV, or 128% of their measured size. Real liners and caps are often amorphous, and ours are crystals. The perfect crystal's energy, from which a segregation energy counts, is corrected to a cell of 256 sites, by r²SCAN's change there, in every method. Ti in Al still feels its images in these cells. "}], "members": [{"member": "Si", "r²SCAN": -0.05, "PBEsol": -0.05, "RPBE": -0.02}, {"member": "Ti", "r²SCAN": 0.06, "PBEsol": 0.05, "RPBE": 0.04}, {"member": "Cu", "r²SCAN": -0.04, "PBEsol": -0.03, "RPBE": -0.04}], "agreement": {"margin": 0.05, "all methods": {"on_each_member's_sign": {"agree": 0, "disagree": 0, "too_close_to_tell": 3}, "on_each_pair's_order": {"agree": 2, "disagree": 0, "too_close_to_tell": 1}}, "PBEsol against r²SCAN": {"on_each_member's_sign": {"agree": 0, "disagree": 0, "too_close_to_tell": 3}, "on_each_pair's_order": {"agree": 2, "disagree": 0, "too_close_to_tell": 1}, "mean_difference": 0.0, "mean_absolute_difference_as_percent_of_the_mean_size": null, "mean_absolute_difference_in_changes_between_members_as_percent_of_their_mean_size": 18.2}, "RPBE against r²SCAN": {"on_each_member's_sign": {"agree": 0, "disagree": 0, "too_close_to_tell": 3}, "on_each_pair's_order": {"agree": 2, "disagree": 0, "too_close_to_tell": 1}, "mean_difference": 0.00333, "mean_absolute_difference_as_percent_of_the_mean_size": null, "mean_absolute_difference_in_changes_between_members_as_percent_of_their_mean_size": 45.5}}}]}